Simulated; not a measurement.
{"property": "how strain changes a point defect's energies", "host": "diamond", "formula": "C", "defect": "S on a site of C paired with an interstitial H", "symbol": "S_C–H_i", "method": "Plane-wave PAW DFT, in a supercell of 256 sites with one k-point away from Γ, Gaussian smearing of 0.01 eV and no symmetry, at 0 K and without vibrations, dispersion or spin–orbit coupling. Each charge starts from its own lowest site, structure and spin, which a search of many sites, rebonded shapes and random moves had found in r²SCAN and HSE06, without strain and with an older build. Other low shapes or spins were tried again here, and any that came lower was taken. HSE06 relaxed the atoms to 0.005 eV/Å without strain, and to 0.01 at each strain of the series. DD-r²SCAN and r²SCAN each moved the atoms again, without strain. Each method has its own lattice and elastic constants, and its cutoff's middle is 510 eV in HSE06, 570 eV in DD-r²SCAN and 570 eV in r²SCAN. DD-r²SCAN is a dielectric-dependent global hybrid on r²SCAN, whose 17.3% of exact exchange is the inverse of r²SCAN's optical permittivity. G₀W₀ gives only the slope of the host's gap, on r²SCAN's orbitals and lattice and among 6×6×6 k-points. Each relaxed cell was searched for lower electronic states, with an open shell's net spin held. A strained one starts from the unstrained structure and magnetic order, so another form may come lower under strain. Dipoles come from the stress less the perfect supercell's, averaged over the defect's own symmetry. Charged formation energies have Kumagai and Oba's correction, with r²SCAN's static permittivity and its slope in the strain. Their dipoles take the band edge's own slope, in place of the program's estimated offset.", "known_error": "Against measurements, and as a share of their mean size, HSE06 missed the volumes of 12 dopants in Si, Ge, GaAs and diamond by 20% on average, the pressure shifts of 16 levels in Si, Ge, GaAs and InP by 19%, and the traceless dipoles of 6 defects in Si and diamond by 26%, with every clear sign right. Most of those levels' shifts are largely the band's own. No other host was checked, and so no oxide or nitride.", "definitions": "Strain and stress are positive in tension. The conventional cell's a lies along x and its b in the plane of x and y, and tensors are listed as xx, yy, zz, yz, xz and xy. The elastic dipole is minus the formation energy's slope in the strain, with the atoms' chemical potentials fixed. The relaxation volume is that energy's slope in the pressure, where 1 Å³ is 6.24 meV/GPa. It's the crystal's change of volume at a fixed number of sites. An atom's listed neighbours are only its nearest, and may leave out bonds that are over about a tenth longer. A charged defect's values depend on where its electrons go, and have the Fermi level tied to the valence band's top unless they name the conduction band. Where a strain splits either edge, dipoles and slopes take its mean, while the series takes the highest valence state and the lowest conduction one. Under biaxial strain the crystal is a film on the named plane with a free face, and under uniaxial stress a bar along the named direction with free sides, both by linear elasticity. Slopes are for the printed orientation under each equivalent plane or direction. The series takes at each sign the one that lowers the energy most, as if the defect could turn. Each charge is oriented and turned by itself, so the difference of two charges' printed slopes needn't be a level's.", "notes": [], "host_crystal": {"space_group": "Fd-3m", "a_b_c_Å": {"HSE06": [3.546, 3.546, 3.546], "DD-r²SCAN": [3.546, 3.546, 3.546], "r²SCAN": [3.56, 3.56, 3.56]}, "volume_per_atom_Å3": {"HSE06": 5.57, "DD-r²SCAN": 5.57, "r²SCAN": 5.64}, "bulk_modulus_GPa": {"HSE06": 470, "DD-r²SCAN": 471, "r²SCAN": 451}, "elastic_constants_in_HSE06_GPa": {"C11": 1138, "C12": 137, "C44": 609}, "band_gap_eV": {"HSE06": 5.33, "DD-r²SCAN": 5.62, "r²SCAN": 4.36}, "gap_under_pressure_meV_per_GPa": {"HSE06": 5.3, "DD-r²SCAN": 5.5, "r²SCAN": 5.2, "G₀W₀": 6.2}, "dipole_to_add_per_unit_charge_for_the_conduction_band_in_HSE06_eV": [2.5, 2.5, 2.5, 0.0, 0.0, 0.0]}, "states": [{"charge": 1, "net_spin_μB": 0, "structure_in_HSE06": {"point_group_within_0.04_Å": "3m", "in_words": "One S has 1 H at 1.27 Å and 4 C at 1.70 to 1.79 Å, and lies 0.17 Å from a site of C, which in the perfect crystal has 4 neighbours at a mean 1.53 Å. One H lies between the sites, with 1 S at 1.27 Å.", "nearest_atoms_Å": ["S 0.37 0.37 -0.37", "H -0.37 -0.37 0.37", "C -0.52 1.52 0.52", "C 1.52 -0.52 0.52", "C -0.52 -0.52 -1.52", "C 1.40 1.40 -1.40"]}, "Bader_charges_and_volumes_in_HSE06": "S +1.05 e and 7.6 Å³; H -0.37 e and 2.0 Å³", "elastic_dipole_eV": {"HSE06": [28.8, 28.8, 28.8, 4.7, 4.7, -4.7], "DD-r²SCAN": [29.1, 29.1, 29.1, 4.7, 4.7, -4.7], "r²SCAN": [28.8, 28.8, 28.8, 4.5, 4.5, -4.5]}, "relaxation_volume_Å3": {"HSE06": 9.8, "DD-r²SCAN": 9.9, "r²SCAN": 10.2}, "relaxation_volume_with_the_Fermi_level_at_the_conduction_band_Å3": {"HSE06": 10.7, "DD-r²SCAN": 10.8, "r²SCAN": 11.0}, "slopes_of_the_formation_energy": {"meV_per_%_of_biaxial_strain": {"(0 0 1), (0 1 0), (1 0 0)": {"HSE06": -506, "DD-r²SCAN": -518, "r²SCAN": -513}}, "meV_per_%_of_strain_under_uniaxial_stress": {"[1 1 0], [1 0 -1], [0 1 -1]": {"HSE06": -203, "DD-r²SCAN": -209, "r²SCAN": -207}, "[1 -1 0], [0 1 1], [1 0 1]": {"HSE06": -298, "DD-r²SCAN": -304, "r²SCAN": -299}}}}, {"charge": 0, "net_spin_μB": 1, "structure_in_HSE06": {"point_group_within_0.04_Å": "m", "in_words": "One S has 1 H at 1.28 Å and 4 C at 1.70 to 1.78 Å, and lies 0.19 Å from a site of C, which in the perfect crystal has 4 neighbours at a mean 1.53 Å. One H lies between the sites, with 1 S at 1.28 Å. The largest moments, in μB, are 0.32 on S.", "nearest_atoms_Å": ["S -0.35 0.38 -0.38", "H 0.35 -0.38 0.38", "C 0.42 -0.65 -1.50", "C 0.42 1.50 0.65", "C -1.47 1.35 -1.35", "C -1.54 -0.55 0.55"]}, "Bader_charges_and_volumes_in_HSE06": "S +1.10 e and 7.6 Å³; H -0.43 e and 2.1 Å³", "elastic_dipole_eV": {"HSE06": [22.8, 34.0, 34.0, 15.8, -2.4, 2.4], "DD-r²SCAN": [23.0, 34.6, 34.6, 15.8, -2.4, 2.4], "r²SCAN": [22.6, 34.1, 34.1, 15.1, -2.4, 2.4]}, "relaxation_volume_Å3": {"HSE06": 10.3, "DD-r²SCAN": 10.4, "r²SCAN": 10.7}, "slopes_of_the_formation_energy": {"meV_per_%_of_biaxial_strain": {"(0 0 1), (0 1 0)": {"HSE06": -486, "DD-r²SCAN": -499, "r²SCAN": -493}, "(1 0 0)": {"HSE06": -626, "DD-r²SCAN": -640, "r²SCAN": -632}}, "meV_per_%_of_strain_under_uniaxial_stress": {"[1 1 0], [1 0 -1]": {"HSE06": -265, "DD-r²SCAN": -271, "r²SCAN": -268}, "[1 -1 0], [1 0 1]": {"HSE06": -216, "DD-r²SCAN": -222, "r²SCAN": -219}, "[0 1 1]": {"HSE06": -469, "DD-r²SCAN": -477, "r²SCAN": -465}, "[0 1 -1]": {"HSE06": -151, "DD-r²SCAN": -157, "r²SCAN": -159}}}}, {"charge": -1, "net_spin_μB": 0, "structure_in_HSE06": {"point_group_within_0.04_Å": "m", "in_words": "One S has 1 H at 1.28 Å and 4 C at 1.72 to 1.85 Å, and lies 0.26 Å from a site of C, which in the perfect crystal has 4 neighbours at a mean 1.53 Å. One H lies between the sites, with 1 S at 1.28 Å. The host's other largest moves are C by 0.32 Å and C by 0.32 Å.", "nearest_atoms_Å": ["S -0.33 0.39 -0.39", "H 0.33 -0.39 0.39", "C 0.36 -0.74 -1.48", "C 0.36 1.48 0.74", "C -1.55 1.32 -1.32", "C -1.57 -0.58 0.58"]}, "Bader_charges_and_volumes_in_HSE06": "S +1.03 e and 7.7 Å³; H -0.43 e and 2.1 Å³", "elastic_dipole_eV": {"HSE06": [22.2, 38.4, 38.4, 24.7, -0.3, 0.3], "DD-r²SCAN": [22.3, 39.1, 39.1, 24.6, -0.9, 0.9], "r²SCAN": [21.7, 38.6, 38.6, 23.8, -0.7, 0.7]}, "relaxation_volume_Å3": {"HSE06": 11.2, "DD-r²SCAN": 11.4, "r²SCAN": 11.7}, "relaxation_volume_with_the_Fermi_level_at_the_conduction_band_Å3": {"HSE06": 10.4, "DD-r²SCAN": 10.5, "r²SCAN": 10.9}, "slopes_of_the_formation_energy": {"meV_per_%_of_biaxial_strain": {"(0 0 1), (0 1 0)": {"HSE06": -514, "DD-r²SCAN": -528, "r²SCAN": -520}, "(1 0 0)": {"HSE06": -715, "DD-r²SCAN": -733, "r²SCAN": -726}}, "meV_per_%_of_strain_under_uniaxial_stress": {"[1 1 0], [1 0 -1]": {"HSE06": -258, "DD-r²SCAN": -271, "r²SCAN": -263}, "[1 -1 0], [1 0 1]": {"HSE06": -251, "DD-r²SCAN": -252, "r²SCAN": -250}, "[0 1 1]": {"HSE06": -604, "DD-r²SCAN": -611, "r²SCAN": -599}, "[0 1 -1]": {"HSE06": -104, "DD-r²SCAN": -114, "r²SCAN": -117}}}}], "levels": [{"transition": "(+1/0)", "above_the_valence_band_eV": {"HSE06": 4.05, "DD-r²SCAN": 4.13, "r²SCAN": 3.39}, "growth_of_its_distance_from_the_valence_band_meV_per_GPa": {"HSE06": 3, "DD-r²SCAN": 3, "r²SCAN": 3}, "growth_of_its_distance_from_the_conduction_band_meV_per_GPa": {"HSE06": 2, "DD-r²SCAN": 2, "r²SCAN": 2}}, {"transition": "(0/-1)", "notes": ["In r²SCAN it lies outside the gap."], "above_the_valence_band_eV": {"HSE06": 5.28, "DD-r²SCAN": 5.48, "r²SCAN": 4.58}, "growth_of_its_distance_from_the_valence_band_meV_per_GPa": {"HSE06": 6, "DD-r²SCAN": 6, "r²SCAN": 6}, "growth_of_its_distance_from_the_conduction_band_meV_per_GPa": {"HSE06": 0, "DD-r²SCAN": -1, "r²SCAN": -1}}], "agreement_of_the_methods": "Each of the defect's volumes and slopes has 3 methods. Of the 21 that aren't close to zero, they agree on every sign, and their range is a median 3% of the largest size. They agree on the order of the charges' volumes.", "series_in_HSE06": {"hydrostatic_pressure": {"volume_change_%": [-1.5, 0.0, 1.5], "pressure_GPa": [7.27, 0.0, -6.85], "band_gap_eV": [5.366, 5.328, 5.291], "charge_+1": {"change_in_formation_energy_meV": [437, 0, -426], "the_same_at_the_conduction_band_meV": [475, 0, -463], "mean_distance_from_S_to_its_1_nearest_H_Å": [1.271, 1.274, 1.277], "mean_distance_from_H_to_its_1_nearest_S_Å": [1.271, 1.274, 1.277]}, "charge_0": {"change_in_formation_energy_meV": [459, 0, -449], "mean_distance_from_S_to_its_1_nearest_H_Å": [1.273, 1.276, 1.279], "mean_distance_from_H_to_its_1_nearest_S_Å": [1.273, 1.276, 1.279]}, "charge_-1": {"change_in_formation_energy_meV": [500, 0, -491], "mean_distance_from_S_to_its_1_nearest_H_Å": [1.277, 1.279, 1.282], "mean_distance_from_H_to_its_1_nearest_S_Å": [1.277, 1.279, 1.282]}, "(+1/0)_above_the_valence_band_eV": [4.073, 4.05, 4.027], "(0/-1)_above_the_valence_band_eV": [5.323, 5.282, 5.241]}, "biaxial_strain_on_(0 0 1)_unless_another_is_named": {"strain_%": [-2.0, -1.0, 0.0, 1.0, 2.0], "stress_GPa": [-26.73, -12.88, 0.0, 11.97, 23.08], "volume_change_per_unit_strain": 1.76, "band_gap_eV": [5.069, 5.2, 5.328, 4.952, 4.591], "rise_of_the_valence_top_beyond_its_mean_slope_meV": [146, 69, 0, 130, 254], "what_spin–orbit_coupling_would_add_to_that_rise_meV": [0, 0, 0, -5, -5], "charge_+1": {"change_in_formation_energy_meV": [1174, 579, 0, -372, -743], "the_same_at_the_conduction_band_meV": [915, 451, 0, -749, -1480], "mean_distance_from_S_to_its_1_nearest_H_Å": [1.267, 1.271, 1.274, 1.278, 1.282], "mean_distance_from_H_to_its_1_nearest_S_Å": [1.267, 1.271, 1.274, 1.278, 1.282]}, "charge_0": {"plane": ["(0 0 1)", "(0 0 1)", null, "(1 0 0)", "(1 0 0)"], "change_in_formation_energy_meV": [966, 484, 0, -620, -1227], "mean_distance_from_S_to_its_1_nearest_H_Å": [1.269, 1.272, 1.276, 1.279, 1.282], "mean_distance_from_H_to_its_1_nearest_S_Å": [1.269, 1.272, 1.276, 1.279, 1.282]}, "charge_-1": {"plane": ["(0 0 1)", "(0 0 1)", null, "(1 0 0)", "(1 0 0)"], "change_in_formation_energy_meV": [840, 433, 0, -840, -1668], "mean_distance_from_S_to_its_1_nearest_H_Å": [1.272, 1.276, 1.279, 1.282, 1.284], "mean_distance_from_H_to_its_1_nearest_S_Å": [1.272, 1.276, 1.279, 1.282, 1.284]}, "(+1/0)_above_the_valence_band_eV": [3.842, 3.955, 4.05, 3.803, 3.566], "(0/-1)_above_the_valence_band_eV": [5.157, 5.231, 5.282, 5.061, 4.841], "notes": ["At -2%, -1%, +1% and +2%, (0/-1) lies in the conduction band, so the charge -1 isn't stable in the gap there, though the supercell holds it."]}, "uniaxial_stress_along_[1 1 0]_unless_another_is_named": {"strain_%": [-1.0, 0.0, 1.0], "stress_GPa": [-12.67, 0.0, 11.93], "volume_change_per_unit_strain": 0.87, "band_gap_eV": [5.247, 5.328, 5.13], "rise_of_the_valence_top_beyond_its_mean_slope_meV": [52, 0, 63], "what_spin–orbit_coupling_would_add_to_that_rise_meV": [-4, 0, -4], "charge_+1": {"direction": ["[1 1 0]", null, "[1 -1 0]"], "change_in_formation_energy_meV": [255, 0, -237], "the_same_at_the_conduction_band_meV": [174, 0, -435], "mean_distance_from_S_to_its_1_nearest_H_Å": [1.272, 1.274, 1.276], "mean_distance_from_H_to_its_1_nearest_S_Å": [1.272, 1.274, 1.276]}, "charge_0": {"direction": ["[0 1 -1]", null, "[0 1 1]"], "change_in_formation_energy_meV": [148, 0, -469], "mean_distance_from_S_to_its_1_nearest_H_Å": [1.274, 1.276, 1.277], "mean_distance_from_H_to_its_1_nearest_S_Å": [1.274, 1.276, 1.277]}, "charge_-1": {"direction": ["[0 1 -1]", null, "[0 1 1]"], "change_in_formation_energy_meV": [47, 0, -667], "mean_distance_from_S_to_its_1_nearest_H_Å": [1.278, 1.279, 1.28], "mean_distance_from_H_to_its_1_nearest_S_Å": [1.278, 1.279, 1.28]}, "(+1/0)_above_the_valence_band_eV": [3.943, 4.05, 3.819], "(0/-1)_above_the_valence_band_eV": [5.181, 5.282, 5.084]}}, "run_times": ["HSE06 relaxation and search for lower states of the perfect supercell, in the DFT code (256 atoms): 982 s on 8 vCPUs (AMD EPYC).", "HSE06 relaxation and search for lower states, in the DFT code, 3 runs (257 atoms): 26 to 38 s each on one H100.", "HSE06 relaxations and searches for lower states under strain of the perfect supercell, in the DFT code, 5 runs (256 atoms): 34 to 77 s each on one H200.", "HSE06 relaxations and searches for lower states under strain, in the DFT code, 3 runs (257 atoms): 152 to 184 s each on one H100.", "HSE06 relaxations and searches for lower states under strain of the perfect supercell, in the DFT code, 2 runs (256 atoms): 41 to 68 s each on one H100.", "r²SCAN relaxation and search for lower states of the perfect supercell, in the DFT code (256 atoms): 198 s on 8 vCPUs (AMD EPYC).", "r²SCAN relaxation, in the DFT code, 2 runs (257 atoms): 66 to 91 s each on 8 vCPUs (AMD EPYC 9755).", "DD-r²SCAN relaxation and search for lower states of the perfect supercell, in the DFT code (256 atoms): 31 s on one H200.", "DD-r²SCAN relaxation and search for lower states, in the DFT code, 3 runs (257 atoms): 34 to 39 s each on one H100.", "r²SCAN relaxation and search for lower states, in the DFT code, 3 runs (257 atoms): 179 to 435 s each on 8 vCPUs (AMD EPYC 9755, Intel Xeon 6975P-C)."]}